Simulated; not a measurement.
{"property": "local vibrational modes of a defect", "host": "monoclinic ZrO₂", "formula": "ZrO2", "defect": "Sr on a site of Zr paired with an interstitial H", "symbol": "Sr_Zr–H_i", "charge": "-1", "space_group_of_the_host": "P2_1/c", "series": ["Local modes of an interstitial H paired with another defect, in monoclinic ZrO₂", "Local modes of Sr_Zr–H_i in monoclinic ZrO₂, by charge", "Local modes of Sr_Zr–H_i(-1) across hosts"], "method": "Every value is calculated by DFT, and not measured, in the plane-wave PAW program VASP 6.6.1, and is in the meta-GGA r²SCAN unless it's under another method's name. The cell has 72 sites, on the lattice of r²SCAN in our DFT code, with one mean-value k-point, a cutoff of 500 eV and the PAW files H_GW, O_GW_new, Sr_sv_GW and Zr_sv_GW. Its charge has a uniform background, and its forces no correction for that. Each run began with a rough one in PBEsol, from neutral atoms, whose mismatch in charge can set off a BRMIX warning there. The form and spin that it starts from were the lowest at this charge in HSE06, in a search of many sites, shapes and spins in our DFT code, on an earlier build, in which this charge is stable for some Fermi levels. That leaves out states whose carrier spreads into the host's bands. Such a search misses a lower form in about 4% of cases. r²SCAN relaxed that start, and moved the light atom (H#1) by ±0.02 Å along three axes. The other force constants began as the perfect supercell's in r²SCAN, with guessed springs for new bonds. Those that a local mode needs were then calculated, by further moves along it, until at least 95% of it lay along calculated moves. That analysis is by our own code. To compare methods, the screened hybrid HSE06 and the GGAs PBEsol and RPBE were each set to relax the defect in that cell, and to move it there along the highest of those modes, up to three (only the highest of a degenerate set), allowing for a small change in their shape. All keep that one lattice. Each method's own would change its values. A stretch's anharmonic levels solve Schrödinger's equation on r²SCAN's curve along that mode alone. That leaves out its coupling to bends, rotation and the neighbours' own motion, which matters most for H between two atoms or in a strong hydrogen bond. There is no dispersion term, spin–orbit coupling, temperature or zero-point expansion of the lattice.", "lab_check": "For modes of H, r²SCAN passed a check against 43 measured lines, mostly stretches, in Si, Ge, III–V and II–VI compounds and oxides. Taking the anharmonic fundamental where one is given, it was 3.3% off on average and 12% at worst, and its changes between defects in one host were 15% off, with the right sign in all 61 that were over 3%. Ten of those stretches have only a harmonic value, which was 5% too high on average. With the same anharmonic shifts, HSE06 was about 4% off (mostly too high), PBEsol 6% (mostly too low) and RPBE 3%. Over both H and heavier atoms, 45 isotope shifts were 4.6% off. Most of the measured lines were read in abstracts, reviews and tables, and no mode in a gap of the host's bands was among them.", "known_error": "In 95 defects in oxides, nitrides and other crystals with wide gaps, a cell of about twice this size changed local modes by 0.5% on average and 2.6% at most, but for one that relaxed otherwise. A 2×2×2 k-mesh changed those of about 120 defects by 0.2% on average and 3% at most. Harder PAW files at 950 eV changed 115 defects' modes by 0.5% on average and 7% at most. Moving every atom changed three defects' by at most 0.2%. A mode near a band's edge can count as local in one cell and not in another, and one can be missed if it's weakly localised, above all in a gap, or if it lies mostly on a displaced neighbour. Under 1,000 cm⁻¹ HSE06's values, which come from its forces, are now and then rough. ", "definitions": "A local mode here lies outside the perfect crystal's phonon bands (over 1% above their top, or in a gap and 2.5% clear of them), and has at least 30% of its kinetic energy on the light atoms and their neighbours. The defect's other atoms may have modes of their own, which are given apart, and only where they were calculated and lie over 2% above the bands. The point group is that of the atoms within about 3 Å of the defect, to 0.05 Å. Modes that it makes degenerate are given as one, at their mean, since the cell's shape and its k-points can split them, and can lower the point group too. Wavenumbers are harmonic unless they're called anharmonic, and are for each element's commonest isotope. Whether a mode shows in infrared absorption or Raman scattering isn't calculated. A light atom's force constants and own wavenumbers are with every other atom held, along its three principal axes, and aren't lines of a spectrum. Its quartiles are those of the wavenumbers among which its kinetic energy along that axis is shared once all atoms move. Inside the host's bands these are rough, since they rest mostly on the perfect crystal's force constants, and are no sharp lines. A small v is a vacancy.", "notes": ["In the search r²SCAN preferred a somewhat different structure, so in r²SCAN this one may be metastable."], "structure_in_r²SCAN": {"shape": "One H lies between the sites, with 1 O at 0.98 Å. One Sr lies on a 7-fold site of Zr, with 7 O at 2.28 to 2.45 Å. Those two atoms are 3.12 Å apart.", "point_group": "C1", "atoms_Å": {"H#1": "0.000 0.000 0.000", "O#2": "-0.589 -0.780 -0.052", "Zr#3": "-2.119 0.623 0.597", "Zr#4": "1.086 -2.162 0.134", "Sr#5": "-1.526 -1.698 -2.125", "O#6": "-0.245 1.606 0.784"}, "largest_force_left_eV/Å": 0.004}, "electrons_in_r²SCAN": {"net_spin_μB": 0, "least_gap_within_one_spin_at_the_k_point_eV": 4.38, "energies_of_other_net_spins_above_it_unrelaxed_eV": {"2 μB": 4.4}}, "top_of_the_host's_phonon_bands_in_r²SCAN": "806 cm⁻¹, from the force constants of a perfect cell of 144 sites. Those lack the long-range field of the longest longitudinal optical waves, which may lie higher, or in a gap. Without that field a gap among the optical bands can also close, and a mode in it then isn't listed.", "local_modes": [{"r²SCAN_wavenumber_cm⁻¹": 3442, "degeneracy": 1, "lies": "327% above the host's phonon bands", "motion": "It mainly stretches O#2–H#1.", "shares_of_its_kinetic_energy": {"H#1": 0.94, "O#2": 0.06}, "moves_for_a_longest_of_1": {"H#1": "0.64 0.77 0.03", "O#2": "-0.04 -0.05 0.00"}, "changes_of_bonds_with_those_moves": {"H#1–O#2": 1.06, "H#1–Zr#3": 0.38, "H#1–Zr#4": 0.4}, "isotopes_in_r²SCAN": [{"change": "D in place of H at H#1", "wavenumber_cm⁻¹": 2503, "shift_cm⁻¹": -938.5, "ratio_of_H's_to_D's": 1.375}, {"change": "¹⁸O in place of ¹⁶O at O#2", "wavenumber_cm⁻¹": 3431, "shift_cm⁻¹": -10.8}], "anharmonic_in_r²SCAN": {"fundamental_cm⁻¹": "not given, as the stretch pulls on the neighbours too hard for one coordinate to describe it, which makes its harmonic value rough too", "change_in_O#2–H#1_in_Å_and_energy_in_eV": ["-0.258 2.891", "-0.129 0.486", "0.000 0.000", "0.129 0.253", "0.258 0.752", "0.388 1.274", "0.517 1.735"]}, "by_method_cm⁻¹": {"r²SCAN": 3442, "HSE06": 3554, "PBEsol": 3189, "RPBE": 3290}, "methods'_range_as_%_of_their_mean": 10.8}, {"r²SCAN_wavenumber_cm⁻¹": 1104, "degeneracy": 1, "lies": "37% above the host's phonon bands", "motion": "H#1 moves across its bond to O#2: a bend, or wag.", "shares_of_its_kinetic_energy": {"H#1": 0.95, "O#2": 0.02}, "moves_for_a_longest_of_1": {"H#1": "-0.78 0.63 0.04"}, "changes_of_bonds_with_those_moves": {"H#1–Zr#3": -0.91, "H#1–Zr#4": 0.91}, "isotopes_in_r²SCAN": [{"change": "D in place of H at H#1", "no_value": "It then mixes with other modes, or no longer counts as local."}, {"change": "¹⁸O in place of ¹⁶O at O#2", "wavenumber_cm⁻¹": 1102, "shift_cm⁻¹": -1.3}], "by_method_cm⁻¹": {"r²SCAN": 1104, "HSE06": 1096, "PBEsol": 1070, "RPBE": 1119}, "methods'_range_as_%_of_their_mean": 4.5}], "light_atoms_in_r²SCAN": [{"atom": "H#1", "neighbours_Å": {"O#2": 0.979, "Zr#3": 2.288, "Zr#4": 2.423}, "nearest_N_O_or_F_that_it_faces": "O#6, at 1.80 Å from it and 2.55 Å from O#2, with an angle of 131° at the H", "principal_axes": [{"axis": "-0.64 -0.77 -0.03", "force_constant_eV/Å²": 41.4, "own_wavenumber_cm⁻¹": 3344, "quartiles_cm⁻¹": [3440, 3440, 3440]}, {"axis": "-0.77 0.64 0.04", "force_constant_eV/Å²": 4.36, "own_wavenumber_cm⁻¹": 1085, "quartiles_cm⁻¹": [1100, 1100, 1100]}, {"axis": "0.01 -0.04 1.00", "force_constant_eV/Å²": 1.07, "own_wavenumber_cm⁻¹": 538, "quartiles_cm⁻¹": [440, 580, 600]}], "harmonic_zero_point_energy_saved_by_D_meV": 88}], "bonds_by_method_Å": {"H#1–O#2": {"r²SCAN": 0.979, "HSE06": 0.974, "PBEsol": 1.0, "RPBE": 0.99}, "H#1···O#6": {"r²SCAN": 1.804, "HSE06": 1.826, "PBEsol": 1.739, "RPBE": 1.761}}, "host_crystal": {"primitive_cell_Å": ["5.1534 0.0000 -0.0098", "0.0000 5.2249 0.0000", "-0.8617 0.0000 5.2606"], "supercell_matrices": {"72 sites": [[-1, 1, 1], [-1, -1, 1], [1, 0, 2]]}}, "run_times": ["r²SCAN relaxation, force constants and local modes, in VASP, in the small cell (73 atoms): 2,230 s on 16 vCPUs (AMD EPYC).", "HSE06 relaxation and displacements, in VASP, in the small cell (73 atoms): 3,340 s on 32 vCPUs (AMD EPYC).", "PBEsol relaxation and displacements, in VASP, in the small cell (73 atoms): 376 s on 16 vCPUs (AMD EPYC).", "RPBE relaxation and displacements, in VASP, in the small cell (73 atoms): 583 s on 16 vCPUs (AMD EPYC).", "r²SCAN single point at another spin, in VASP, in the small cell (73 atoms): 261 s on 16 vCPUs (Intel Xeon)."]}